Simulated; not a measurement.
{"material": "C2/c SrSiO₃(11-1) on I4/mmm KAgO(110)", "family": "junctions of semiconductors and insulators", "design": {"substrate": "KAgO", "film": "SrSiO3", "fit": 1}, "method": "One abrupt interface between two stoichiometric slabs in vacuum, at 0 K, with the film strained to the substrate. Indices are on the axes of each space group's standard setting. Each crystal was relaxed beforehand in r²SCAN+rVV10 in VASP. The learned potential PET-MAD ranked its faces and endings, and with D3 chose the arrangement, and but for magnetic metals and some other magnets set the film's thinning and inner displacements and each slab's far face, which DFT holds as they are. r²SCAN+rVV10 in our DFT code (PAW, 480 eV, dipole correction) relaxed up to 6 Å on each side of the interface, and the same atoms of each slab alone, for up to three pairs of endings. The values are those of the pair with the highest work of separation less the cost of its two cuts, which is the potential's less what the bare slabs gain in DFT. Band edges are those of the unstrained bulk crystals in HSE06, plus any spin–orbit shift from r²SCAN in VASP, lined up by the atoms' potentials in each slab's middle, and followed to the interface along any field there.", "check_against_measurements": {"summary": "The valence offsets were compared with published measurements on 103 pairs, whatever face was measured, and the conduction offsets on 40, many of them derived from measured gaps. They were 0.91 and 0.93 eV off (root mean square). Half of the valence offsets were within 0.38 eV, but 19 missed by over 1 eV, and the worst by 3.9 eV. Sorted afterwards, those with a face that is said to be made neutral by a partly filled plane, or with a warning of a field, did no better than predicting no change, and those with a gap of over 6 eV were about 1.2 eV off. The work and the dipole are unchecked. About a fifth of the library was added after this comparison: most of its magnets, ordered alloys and semimetals, every crystal of over 24 atoms, and those with Pr, Nd or a noble gas.", "properties": {"valence offset": {"bar": "missed, with a mean error in a change of 0.92 eV, against a bar of 0.35 and 1.76 for predicting no change", "least_change_taken_as_resolved": "0.95 eV"}, "conduction offset": {"bar": "missed, with a mean error in a change of 0.70 eV, against a bar of 0.35 and 1.42 for predicting no change", "least_change_taken_as_resolved": "0.95 eV"}}}, "known_limit": "Our DFT code often warns that a k-mesh, which is shifted off Γ, lacks the crystal's symmetry. For 107 bulk crystals with that warning, the HSE06 gaps were within 0.1 eV of VASP's. Its effect on the slabs is untested.", "warnings": ["Only those faces of SrSiO₃ that have small cells were tried, so it may have one of lower energy.", "Nothing tests how far the two crystals would react in time, or whether this interface could be grown. Other faces, endings or oxygen contents can give very different values."], "caution": "Some of these results are doubtful; see the notes after them.", "substrate": {"formula": "KAgO", "space_group": "I4/mmm", "lattice_lengths_A": [9.773, 9.773, 5.406], "face": "(110)", "cells_in_the_ending": 1, "outer_planes_before_relaxing": "K₂AgO₂, Ag₂ at 2.2 Å", "on_the_relaxed_bare_face": "each element's outermost atom lies at a depth of 0.0 Å for K, 0.2 Å for Ag and 0.2 Å for O", "hse06_gap_eV": 2.96, "r2scan_rvv10_gap_without_spin_orbit_coupling_eV": 1.88, "spin_orbit_coupling_included": true, "bare_ionisation_energy_eV": 4.22, "bare_electron_affinity_eV": 1.26}, "film": {"formula": "SrSiO3", "space_group": "C2/c", "lattice_lengths_A": [12.29, 7.119, 10.878], "face": "(11-1)", "cells_in_the_ending": 1, "outer_planes_before_relaxing": "O, SiO₂ at 1.2 Å, Sr₂ at 1.6 Å, O₂ at 2.0 Å (the cut goes through a plane of SrSiO₃, and leaves it partly filled, with SrSiO₂)", "on_the_relaxed_bare_face": "each element's outermost atom lies at a depth of 0.0 Å for O, 1.0 Å for Si and 1.5 Å for Sr", "note": "The lattice lengths are the unstrained crystal's, and the bare levels the strained film's.", "hse06_gap_eV": 6.46, "r2scan_rvv10_gap_without_spin_orbit_coupling_eV": 5.24, "spin_orbit_coupling_included": true, "bare_ionisation_energy_eV": 7.98, "bare_electron_affinity_eV": 1.52}, "fit": "2 cells of SrSiO₃(11-1) on 4 of KAgO(110), with [112] along [001], in 149.4 Å² and 384 atoms; the film is strained by −1.1% and −2.8% in the plane and +1.6% along its normal", "values": {"valence_offset_eV": -2.65, "conduction_offset_eV": 0.84, "work_of_separation_J_per_m2": 0.46, "shortest_distance_across_A": 2.45, "interface_dipole_eV": 1.11, "alignment": "straddling (type I), with the lower conduction edge in KAgO and the higher valence edge in KAgO"}, "standard_errors": {}, "definitions": {"valence_offset_eV": "The film's valence edge less the substrate's.", "conduction_offset_eV": "The film's conduction edge less the substrate's.", "work_of_separation_J_per_m2": "The energy to part the interface into two relaxed slabs, with the film still strained.", "shortest_distance_across_A": "The shortest distance between an atom of the substrate and one of the film.", "interface_dipole_eV": "How far joining raises the film's levels against the substrate's, from where a common vacuum level puts them."}, "search": ["the learned potential PET-MAD, with D3's dispersion, relaxed 32 placings, and has a work of separation of 0.54 J/m² for this one", "KAgO ends, before relaxing and in one cell of its face, in K₂AgO₂, Ag₂ at 2.2 Å", "SrSiO₃ ends, before relaxing and in one cell of its face, in O, SiO₂ at 1.2 Å, Sr₂ at 1.6 Å, O₂ at 2.0 Å (the cut goes through a plane of SrSiO₃, and leaves it partly filled, with SrSiO₂)"], "other_endings": [], "bonding": "shortest distance across 2.45 Å (Sr–O, the film's atom first); contacts within 1.17 times their covalent radii and 0.7 Å of both atoms' shortest: Sr–O 2.0 per nm² at 2.45–2.67 Å, O–K 6.0 per nm² at 2.51–3.08 Å, Si–Ag 0.7 per nm² at 2.89 Å, Sr–Ag 0.7 per nm² at 3.13 Å, Si–K 2.0 per nm² at 3.26–3.51 Å, Sr–K 1.3 per nm² at 3.30–3.56 Å", "structure": {"cell_A": [[-10.812, 0.0, 0.0], [0.0, -13.821, 0.0], [0.0, 0.0, 57.6]], "symbols": "K K Ag O O Ag Ag O O Ag K K K K Ag O O Ag Ag O O Ag K K K K Ag O O Ag Ag O O Ag K K K K Ag O O Ag Ag O O Ag K K K K Ag O O Ag Ag O O Ag K K K K Ag O O Ag Ag O O Ag K K K K Ag O O Ag Ag O O Ag K K K K Ag O O Ag Ag O O Ag K K K K Ag O O Ag Ag O O Ag K K K K Ag O O Ag Ag O O Ag K K K K Ag O O Ag Ag O O Ag K K K K Ag O O Ag Ag O O Ag K K O O Si O Sr Sr O O O Si O Si O O Sr Sr O O Si O Si O O O Sr Sr O O Si O O Si O O Sr Sr O O O Si O Si O O Sr Sr O O Si O Si O O O Sr Sr O O Si O O Si O O Sr Sr O O O Si O Si O O Sr Sr O O Si O Si O O O Sr Sr O O Si O O Si O O Sr Sr O O O Si O Si O O Sr Sr O O Si O Si O O O Sr Sr O Si O O O O Si O Sr Sr O O O Si O Si O O Sr Sr O O Si O Si O O O Sr Sr O O Si O O Si O O Sr Sr O O O Si O Si O O Sr Sr O O Si O Si O O O Sr Sr O O Si O O Si O O Sr Sr O O O Si O Si O O Sr Sr O O Si O Si O O O Sr Sr O O Si O O Si O O Sr Sr O O O Si O Si O O Sr Sr O O Si O Si O O O Sr Sr O Si O O", "substrate_atoms": 144, "positions_from_the_learned_potential_A": [[-2.7, -4.63, 6.9], [-5.4, -2.28, 6.9], [-5.4, -6.91, 7.17], [-5.4, -4.86, 7.18], [-2.7, -2.05, 7.18], [-2.7, -2.08, 9.23], [-5.4, -4.83, 9.23], [-2.7, -2.05, 11.28], [-5.41, -4.86, 11.28], [-5.41, -6.91, 11.3], [-5.41, -2.21, 11.44], [-2.7, -4.7, 11.44], [-5.41, -4.7, 13.93], [-2.7, -2.21, 13.93], [-8.11, -6.91, 14.07], [-2.7, -4.86, 14.09], [-5.41, -2.05, 14.09], [-5.41, -2.07, 16.14], [-2.7, -4.84, 16.14], [-5.41, -2.05, 18.19], [-2.7, -4.86, 18.19], [-8.11, -6.91, 18.21], [-2.7, -2.21, 18.35], [-5.41, -4.7, 18.35], [-2.7, -4.73, 20.81], [-5.37, -2.26, 20.83], [-2.67, -0.03, 20.84], [-5.43, -4.95, 20.89], [-2.66, -2.08, 20.82], [-2.46, -2.2, 22.83], [-5.58, -4.88, 22.92], [-2.33, -2.28, 24.82], [-5.67, -4.84, 24.92], [-2.41, -0.17, 24.75], [-4.96, -2.32, 24.91], [-2.93, -4.88, 25.01], [-10.81, -11.54, 6.9], [-2.7, -9.19, 6.9], [-2.7, -0.0, 7.17], [-2.7, -11.77, 7.18], [-10.81, -8.96, 7.18], [-10.81, -8.99, 9.23], [-2.7, -11.74, 9.23], [0.0, -8.96, 11.28], [-2.7, -11.77, 11.28], [-2.7, -13.82, 11.3], [-2.7, -9.12, 11.44], [-0.0, -11.61, 11.44], [-2.7, -11.61, 13.93], [-10.81, -9.12, 13.93], [-5.41, -13.82, 14.07], [0.0, -11.77, 14.09], [-2.7, -8.96, 14.09], [-2.7, -8.98, 16.14], [0.0, -11.75, 16.14], [-2.7, -8.96, 18.19], [0.0, -11.77, 18.19], [-5.41, -13.82, 18.21], [0.0, -9.12, 18.35], [-2.7, -11.61, 18.35], [-10.79, -11.54, 20.78], [-2.76, -9.14, 20.84], [-0.01, -6.8, 21.06], [-2.7, -11.8, 20.87], [-0.03, -8.85, 20.88], [-0.08, -8.91, 22.92], [-2.65, -11.83, 22.9], [-0.16, -9.05, 24.92], [-2.48, -11.91, 24.91], [-0.08, -7.0, 25.23], [-2.73, -9.33, 25.14], [-10.73, -11.65, 24.58], [-8.11, -4.63, 6.9], [-10.81, -2.28, 6.9], [-10.81, -6.91, 7.17], [-10.81, -4.86, 7.18], [-8.1, -2.05, 7.18], [-8.11, -2.08, 9.23], [-10.81, -4.83, 9.23], [-8.11, -2.05, 11.28], [0.0, -4.86, 11.28], [-0.0, -6.91, 11.3], [0.0, -2.21, 11.44], [-8.11, -4.7, 11.44], [0.0, -4.7, 13.93], [-8.11, -2.21, 13.93], [-2.7, -6.91, 14.07], [-8.11, -4.86, 14.09], [0.0, -2.05, 14.09], [0.0, -2.07, 16.14], [-8.11, -4.84, 16.14], [0.0, -2.05, 18.19], [-8.11, -4.86, 18.19], [-2.7, -6.91, 18.21], [-8.11, -2.21, 18.35], [0.0, -4.7, 18.35], [-8.14, -4.64, 20.92], [-10.72, -2.19, 20.92], [-8.06, -13.81, 21.22], [-10.81, -4.78, 21.3], [-8.04, -2.02, 21.37], [-7.85, -1.98, 23.44], [-10.81, -4.79, 23.39], [-7.56, -1.9, 25.56], [-0.01, -4.92, 25.51], [-7.92, -13.72, 25.4], [-10.79, -1.98, 25.82], [-8.11, -4.45, 25.63], [-5.4, -11.54, 6.9], [-8.1, -9.19, 6.9], [-8.11, -0.0, 7.17], [-8.11, -11.77, 7.18], [-5.4, -8.96, 7.18], [-5.4, -8.99, 9.23], [-8.11, -11.74, 9.23], [-5.41, -8.96, 11.28], [-8.11, -11.77, 11.28], [-8.11, -13.82, 11.3], [-8.11, -9.12, 11.44], [-5.41, -11.61, 11.44], [-8.11, -11.61, 13.93], [-5.41, -9.12, 13.93], [-10.81, -13.82, 14.07], [-5.41, -11.77, 14.09], [-8.11, -8.96, 14.09], [-8.11, -8.98, 16.14], [-5.41, -11.75, 16.14], [-8.11, -8.96, 18.19], [-5.41, -11.77, 18.19], [-10.81, -13.82, 18.21], [-5.41, -9.12, 18.35], [-8.11, -11.61, 18.35], [-5.4, -11.62, 20.86], [-8.14, -9.12, 20.86], [-5.45, -7.0, 21.05], [-8.08, -11.76, 21.1], [-5.47, -9.03, 21.23], [-5.84, -9.09, 23.28], [-7.95, -11.66, 23.17], [-6.14, -8.94, 25.34], [-8.14, -11.73, 25.22], [-5.93, -6.88, 25.01], [-8.67, -9.34, 25.99], [-5.25, -11.65, 25.67], [-5.37, -5.86, 50.7], [-8.06, -6.17, 49.73], [-6.49, -6.41, 49.74], [-6.38, -8.07, 49.5], [-8.93, -8.41, 49.13], [-3.78, -4.86, 49.22], [-10.05, -3.74, 48.85], [-4.6, -9.77, 48.5], [-6.0, -5.76, 48.22], [-5.94, -9.0, 48.21], [-1.9, -3.92, 47.92], [-0.37, -3.5, 47.78], [-7.3, -9.67, 47.7], [-0.4, -8.74, 47.56], [-8.32, -4.95, 47.46], [-2.95, -8.49, 47.14], [-5.5, -8.0, 46.94], [-9.28, -7.14, 46.9], [-5.39, -6.35, 46.81], [-3.81, -6.06, 46.87], [-10.61, -7.79, 46.32], [-10.69, -4.13, 46.31], [-1.07, -7.05, 45.75], [-6.37, -5.96, 45.63], [-2.17, -4.99, 45.37], [-7.5, -8.38, 45.28], [-10.11, -8.79, 45.09], [-3.11, -9.47, 45.01], [-10.06, -3.54, 44.87], [-8.53, -3.91, 44.82], [-5.74, -9.39, 43.97], [-4.21, -9.79, 43.9], [-0.31, -3.85, 43.71], [-4.17, -4.53, 43.68], [-6.77, -4.94, 43.48], [-1.29, -8.33, 43.41], [-7.83, -7.35, 43.08], [-2.4, -6.26, 42.97], [-3.63, -9.17, 42.47], [-3.69, -5.52, 42.43], [-10.43, -7.28, 42.0], [-8.88, -6.96, 41.95], [-5.02, -6.18, 41.87], [-8.78, -5.31, 41.76], [-5.98, -8.37, 41.48], [-0.57, -4.92, 41.48], [-3.17, -4.52, 41.2], [-6.93, -3.66, 41.1], [-3.07, -9.78, 41.02], [-1.53, -9.46, 40.96], [-8.26, -4.32, 40.54], [-8.32, -7.58, 40.5], [-9.55, -3.57, 40.0], [-4.12, -9.4, 39.89], [-10.67, -8.41, 39.56], [-5.18, -4.9, 39.49], [-7.78, -5.31, 39.28], [-0.82, -5.99, 39.25], [-7.74, -6.96, 39.06], [-6.21, -7.35, 39.01], [-3.43, -5.9, 38.18], [-1.89, -6.3, 38.12], [-8.81, -7.27, 37.93], [-1.86, -7.95, 37.89], [-4.45, -8.36, 37.69], [-9.78, -4.84, 37.62], [-5.51, -3.86, 37.29], [-0.08, -9.68, 37.18], [-1.32, -5.68, 36.68], [-1.38, -8.94, 36.64], [-8.11, -3.79, 36.22], [-6.56, -3.47, 36.16], [-2.7, -9.6, 36.08], [-6.46, -8.73, 35.98], [-3.66, -4.88, 35.7], [-9.07, -8.34, 35.7], [-0.86, -7.94, 35.42], [-4.61, -7.08, 35.31], [-0.76, -6.29, 35.23], [-10.02, -5.97, 35.17], [-5.94, -7.74, 34.75], [-6.0, -4.09, 34.71], [-7.23, -6.99, 34.21], [-1.81, -5.91, 34.1], [-8.35, -4.92, 33.78], [-2.87, -8.32, 33.7], [-5.46, -8.73, 33.5], [-9.32, -9.41, 33.46], [-5.42, -3.47, 33.28], [-3.89, -3.86, 33.22], [-1.08, -9.33, 32.32], [-10.36, -9.72, 32.29], [-6.52, -3.78, 32.16], [-10.33, -4.46, 32.1], [-2.14, -4.89, 31.9], [-7.44, -8.23, 31.82], [-3.28, -7.28, 31.53], [-8.54, -6.17, 31.41], [-9.7, -9.15, 30.85], [-9.85, -5.47, 30.87], [-5.84, -7.18, 30.29], [-4.27, -6.89, 30.35], [-0.36, -6.15, 30.33], [-4.14, -5.24, 30.16], [-1.3, -8.33, 29.86], [-6.67, -4.75, 30.04], [-9.3, -4.52, 29.6], [-2.3, -3.59, 29.44], [-9.25, -9.78, 29.36], [-7.74, -9.38, 29.1], [-3.66, -4.24, 28.91], [-3.65, -7.53, 28.95], [-5.0, -3.47, 28.52], [-10.4, -9.56, 28.3], [-5.8, -8.43, 27.74], [-0.56, -4.87, 27.93], [-3.18, -5.23, 27.67], [-2.98, -6.88, 27.56], [-1.42, -7.14, 27.65], [-3.85, -7.45, 26.39], [-5.37, -12.77, 50.7], [-8.06, -13.08, 49.73], [-6.49, -13.32, 49.74], [-6.38, -1.16, 49.5], [-8.93, -1.5, 49.13], [-3.78, -11.77, 49.22], [-10.05, -10.65, 48.85], [-4.6, -2.86, 48.5], [-6.0, -12.67, 48.22], [-5.94, -2.09, 48.21], [-1.9, -10.83, 47.92], [-0.37, -10.41, 47.78], [-7.3, -2.76, 47.7], [-0.4, -1.83, 47.56], [-8.32, -11.86, 47.46], [-2.95, -1.58, 47.14], [-5.5, -1.09, 46.94], [-9.28, -0.23, 46.9], [-5.39, -13.26, 46.81], [-3.81, -12.97, 46.87], [-10.61, -0.88, 46.32], [-10.69, -11.04, 46.31], [-1.07, -0.14, 45.75], [-6.37, -12.87, 45.63], [-2.17, -11.9, 45.37], [-7.5, -1.47, 45.28], [-10.11, -1.88, 45.09], [-3.11, -2.56, 45.01], [-10.06, -10.45, 44.87], [-8.53, -10.82, 44.82], [-5.74, -2.48, 43.97], [-4.21, -2.88, 43.9], [-0.31, -10.76, 43.71], [-4.17, -11.44, 43.68], [-6.77, -11.85, 43.48], [-1.29, -1.42, 43.41], [-7.83, -0.44, 43.08], [-2.4, -13.17, 42.97], [-3.63, -2.26, 42.47], [-3.69, -12.43, 42.43], [-10.43, -0.37, 42.0], [-8.88, -0.05, 41.95], [-5.02, -13.09, 41.87], [-8.78, -12.22, 41.76], [-5.98, -1.46, 41.48], [-0.57, -11.83, 41.48], [-3.17, -11.43, 41.2], [-6.93, -10.57, 41.1], [-3.07, -2.87, 41.02], [-1.53, -2.55, 40.96], [-8.26, -11.23, 40.54], [-8.32, -0.67, 40.5], [-9.55, -10.48, 40.0], [-4.12, -2.49, 39.89], [-10.67, -1.5, 39.56], [-5.18, -11.81, 39.49], [-7.78, -12.22, 39.28], [-0.82, -12.9, 39.25], [-7.74, -0.05, 39.06], [-6.21, -0.44, 39.01], [-3.43, -12.81, 38.18], [-1.89, -13.21, 38.12], [-8.81, -0.36, 37.93], [-1.86, -1.04, 37.89], [-4.45, -1.45, 37.69], [-9.78, -11.76, 37.62], [-5.51, -10.77, 37.29], [-0.08, -2.77, 37.18], [-1.32, -12.59, 36.68], [-1.38, -2.03, 36.64], [-8.11, -10.7, 36.22], [-6.56, -10.38, 36.16], [-2.7, -2.69, 36.08], [-6.46, -1.82, 35.98], [-3.66, -11.79, 35.7], [-9.07, -1.43, 35.7], [-0.86, -1.03, 35.42], [-4.61, -0.17, 35.31], [-0.76, -13.2, 35.23], [-10.02, -12.88, 35.17], [-5.94, -0.83, 34.75], [-6.0, -11.0, 34.71], [-7.23, -0.08, 34.21], [-1.81, -12.82, 34.1], [-8.35, -11.83, 33.78], [-2.87, -1.41, 33.7], [-5.46, -1.82, 33.5], [-9.32, -2.5, 33.46], [-5.42, -10.38, 33.28], [-3.89, -10.78, 33.22], [-1.12, -2.44, 32.36], [-10.39, -2.81, 32.33], [-6.51, -10.69, 32.15], [-10.34, -11.37, 32.07], [-2.15, -11.8, 31.92], [-7.47, -1.35, 31.85], [-3.32, -0.39, 31.54], [-8.57, -13.12, 31.42], [-9.8, -2.21, 30.88], [-9.85, -12.38, 30.85], [-5.88, -0.27, 30.28], [-4.3, -0.01, 30.36], [-0.37, -13.03, 30.26], [-4.17, -12.17, 30.24], [-1.36, -1.42, 29.83], [-6.7, -11.67, 30.03], [-9.24, -11.45, 29.6], [-2.34, -10.51, 29.5], [-9.28, -2.85, 29.43], [-7.73, -2.5, 29.36], [-3.69, -11.19, 28.99], [-3.65, -0.63, 28.98], [-5.02, -10.45, 28.54], [-10.34, -2.53, 28.32], [-6.14, -1.51, 27.88], [-0.71, -11.8, 28.07], [-3.22, -12.15, 27.74], [-3.19, -13.8, 27.5], [-1.62, -0.29, 27.43], [-4.39, -0.37, 26.54]], "relaxed_positions_A": [[-2.7, -4.63, 6.9], [-5.4, -2.28, 6.9], [-5.4, -6.91, 7.17], [-5.4, -4.86, 7.18], [-2.7, -2.05, 7.18], [-2.7, -2.08, 9.23], [-5.4, -4.83, 9.23], [-2.7, -2.05, 11.28], [-5.41, -4.86, 11.28], [-5.41, -6.91, 11.3], [-5.41, -2.21, 11.44], [-2.7, -4.7, 11.44], [-5.41, -4.7, 13.93], [-2.7, -2.21, 13.93], [-8.11, -6.91, 14.07], [-2.7, -4.86, 14.09], [-5.41, -2.05, 14.09], [-5.41, -2.07, 16.14], [-2.7, -4.84, 16.14], [-5.41, -2.05, 18.19], [-2.7, -4.86, 18.19], [-8.11, -6.91, 18.21], [-2.7, -2.21, 18.35], [-5.41, -4.7, 18.35], [-2.7, -4.74, 20.82], [-5.37, -2.24, 20.83], [-2.67, -0.02, 20.85], [-5.43, -4.95, 20.9], [-2.66, -2.07, 20.82], [-2.44, -2.21, 22.83], [-5.57, -4.87, 22.93], [-2.34, -2.26, 24.82], [-5.66, -4.79, 24.94], [-2.39, -0.14, 24.73], [-4.97, -2.25, 24.83], [-2.93, -4.85, 25.0], [-10.81, -11.54, 6.9], [-2.7, -9.19, 6.9], [-2.7, -0.0, 7.17], [-2.7, -11.77, 7.18], [-10.81, -8.96, 7.18], [-10.81, -8.99, 9.23], [-2.7, -11.74, 9.23], [0.0, -8.96, 11.28], [-2.7, -11.77, 11.28], [-2.7, -13.82, 11.3], [-2.7, -9.12, 11.44], [0.0, -11.61, 11.44], [-2.7, -11.61, 13.93], [-10.81, -9.12, 13.93], [-5.41, -13.82, 14.07], [0.0, -11.77, 14.09], [-2.7, -8.96, 14.09], [-2.7, -8.98, 16.14], [0.0, -11.75, 16.14], [-2.7, -8.96, 18.19], [0.0, -11.77, 18.19], [-5.41, -13.82, 18.21], [0.0, -9.12, 18.35], [-2.7, -11.61, 18.35], [-10.78, -11.55, 20.78], [-2.75, -9.12, 20.85], [-0.01, -6.79, 21.05], [-2.7, -11.79, 20.88], [-0.02, -8.84, 20.88], [-0.05, -8.9, 22.92], [-2.65, -11.81, 22.92], [-0.14, -9.02, 24.92], [-2.47, -11.86, 24.94], [-0.07, -6.97, 25.2], [-2.71, -9.26, 25.04], [-10.71, -11.63, 24.55], [-8.11, -4.63, 6.9], [-10.81, -2.28, 6.9], [-10.81, -6.91, 7.17], [-10.81, -4.86, 7.18], [-8.1, -2.05, 7.18], [-8.11, -2.08, 9.23], [-10.81, -4.83, 9.23], [-8.11, -2.05, 11.28], [0.0, -4.86, 11.28], [0.0, -6.91, 11.3], [0.0, -2.21, 11.44], [-8.11, -4.7, 11.44], [0.0, -4.7, 13.93], [-8.11, -2.21, 13.93], [-2.7, -6.91, 14.07], [-8.11, -4.86, 14.09], [0.0, -2.05, 14.09], [0.0, -2.07, 16.14], [-8.11, -4.84, 16.14], [0.0, -2.05, 18.19], [-8.11, -4.86, 18.19], [-2.7, -6.91, 18.21], [-8.11, -2.21, 18.35], [0.0, -4.7, 18.35], [-8.14, -4.66, 20.91], [-10.72, -2.18, 20.89], [-8.06, -13.81, 21.24], [-10.81, -4.76, 21.29], [-8.04, -2.03, 21.38], [-7.87, -1.94, 23.45], [-10.84, -4.77, 23.38], [-7.57, -1.88, 25.58], [-0.03, -4.88, 25.5], [-7.91, -13.7, 25.44], [-10.77, -1.98, 25.78], [-8.15, -4.43, 25.52], [-5.4, -11.54, 6.9], [-8.1, -9.19, 6.9], [-8.11, -0.0, 7.17], [-8.11, -11.77, 7.18], [-5.4, -8.96, 7.18], [-5.4, -8.99, 9.23], [-8.11, -11.74, 9.23], [-5.41, -8.96, 11.28], [-8.11, -11.77, 11.28], [-8.11, -13.82, 11.3], [-8.11, -9.12, 11.44], [-5.41, -11.61, 11.44], [-8.11, -11.61, 13.93], [-5.41, -9.12, 13.93], [-10.81, -13.82, 14.07], [-5.41, -11.77, 14.09], [-8.11, -8.96, 14.09], [-8.11, -8.98, 16.14], [-5.41, -11.75, 16.14], [-8.11, -8.96, 18.19], [-5.41, -11.77, 18.19], [-10.81, -13.82, 18.21], [-5.41, -9.12, 18.35], [-8.11, -11.61, 18.35], [-5.4, -11.62, 20.87], [-8.14, -9.11, 20.87], [-5.44, -7.0, 21.06], [-8.08, -11.77, 21.13], [-5.45, -9.03, 21.25], [-5.83, -9.06, 23.29], [-7.93, -11.68, 23.2], [-6.15, -8.91, 25.35], [-8.13, -11.71, 25.26], [-5.94, -6.83, 25.05], [-8.66, -9.32, 25.97], [-5.21, -11.63, 25.61], [-5.37, -5.87, 50.67], [-8.06, -6.19, 49.7], [-6.48, -6.42, 49.71], [-6.37, -8.08, 49.47], [-8.92, -8.42, 49.1], [-3.78, -4.88, 49.19], [-10.05, -3.76, 48.82], [-4.59, -9.78, 48.47], [-6.0, -5.77, 48.19], [-5.94, -9.01, 48.18], [-1.89, -3.94, 47.89], [-0.37, -3.51, 47.75], [-7.3, -9.68, 47.67], [-0.4, -8.75, 47.53], [-8.31, -4.97, 47.43], [-2.94, -8.5, 47.11], [-5.5, -8.02, 46.91], [-9.27, -7.16, 46.87], [-5.39, -6.37, 46.78], [-3.81, -6.08, 46.84], [-10.6, -7.81, 46.29], [-10.68, -4.14, 46.28], [-1.07, -7.07, 45.72], [-6.36, -5.98, 45.6], [-2.17, -5.01, 45.34], [-7.49, -8.4, 45.25], [-10.11, -8.81, 45.06], [-3.1, -9.49, 44.98], [-10.06, -3.56, 44.84], [-8.52, -3.93, 44.79], [-5.74, -9.41, 43.94], [-4.2, -9.8, 43.87], [-0.31, -3.87, 43.68], [-4.17, -4.54, 43.65], [-6.76, -4.95, 43.45], [-1.28, -8.35, 43.38], [-7.82, -7.37, 43.05], [-2.39, -6.27, 42.94], [-3.63, -9.18, 42.44], [-3.69, -5.53, 42.4], [-10.42, -7.3, 41.97], [-8.87, -6.98, 41.92], [-5.01, -6.2, 41.84], [-8.77, -5.33, 41.73], [-5.97, -8.39, 41.45], [-0.56, -4.93, 41.45], [-3.17, -4.54, 41.17], [-6.92, -3.67, 41.07], [-3.07, -9.8, 40.99], [-1.52, -9.48, 40.93], [-8.25, -4.34, 40.51], [-8.31, -7.59, 40.47], [-9.54, -3.59, 39.97], [-4.12, -9.41, 39.86], [-10.66, -8.43, 39.53], [-5.18, -4.91, 39.46], [-7.77, -5.32, 39.25], [-0.82, -6.0, 39.22], [-7.73, -6.97, 39.03], [-6.2, -7.37, 38.97], [-3.42, -5.92, 38.15], [-1.89, -6.31, 38.09], [-8.8, -7.29, 37.9], [-1.85, -7.96, 37.86], [-4.45, -8.37, 37.66], [-9.78, -4.86, 37.59], [-5.51, -3.88, 37.26], [-0.08, -9.69, 37.15], [-1.31, -5.69, 36.65], [-1.37, -8.95, 36.61], [-8.11, -3.81, 36.19], [-6.56, -3.49, 36.13], [-2.7, -9.62, 36.05], [-6.46, -8.75, 35.95], [-3.66, -4.9, 35.67], [-9.06, -8.35, 35.66], [-0.85, -7.96, 35.39], [-4.61, -7.1, 35.28], [-0.76, -6.31, 35.2], [-10.02, -5.99, 35.14], [-5.94, -7.76, 34.72], [-6.0, -4.11, 34.68], [-7.23, -7.01, 34.18], [-1.8, -5.92, 34.07], [-8.35, -4.94, 33.75], [-2.86, -8.33, 33.67], [-5.46, -8.74, 33.47], [-9.32, -9.42, 33.43], [-5.42, -3.48, 33.24], [-3.89, -3.88, 33.19], [-1.09, -9.35, 32.32], [-10.37, -9.74, 32.28], [-6.52, -3.81, 32.14], [-10.33, -4.48, 32.08], [-2.14, -4.89, 31.85], [-7.45, -8.26, 31.77], [-3.28, -7.29, 31.52], [-8.54, -6.19, 31.4], [-9.73, -9.16, 30.83], [-9.85, -5.49, 30.85], [-5.84, -7.19, 30.3], [-4.27, -6.91, 30.34], [-0.37, -6.18, 30.33], [-4.14, -5.26, 30.16], [-1.3, -8.34, 29.84], [-6.68, -4.78, 30.0], [-9.31, -4.53, 29.59], [-2.3, -3.6, 29.45], [-9.26, -9.79, 29.35], [-7.75, -9.37, 29.11], [-3.66, -4.25, 28.91], [-3.65, -7.54, 28.94], [-5.0, -3.48, 28.54], [-10.42, -9.57, 28.29], [-5.8, -8.43, 27.73], [-0.56, -4.87, 27.89], [-3.18, -5.23, 27.67], [-2.98, -6.89, 27.55], [-1.42, -7.15, 27.65], [-3.84, -7.45, 26.37], [-5.37, -12.78, 50.67], [-8.06, -13.1, 49.7], [-6.48, -13.33, 49.71], [-6.37, -1.17, 49.47], [-8.92, -1.51, 49.1], [-3.78, -11.79, 49.19], [-10.05, -10.67, 48.82], [-4.59, -2.87, 48.47], [-6.0, -12.68, 48.19], [-5.94, -2.1, 48.18], [-1.89, -10.85, 47.89], [-0.37, -10.42, 47.75], [-7.3, -2.77, 47.67], [-0.4, -1.84, 47.53], [-8.31, -11.88, 47.43], [-2.94, -1.59, 47.11], [-5.5, -1.11, 46.91], [-9.27, -0.25, 46.87], [-5.39, -13.28, 46.78], [-3.81, -12.99, 46.84], [-10.6, -0.9, 46.29], [-10.68, -11.05, 46.28], [-1.07, -0.16, 45.72], [-6.36, -12.89, 45.6], [-2.17, -11.92, 45.34], [-7.49, -1.49, 45.25], [-10.11, -1.9, 45.06], [-3.1, -2.57, 44.98], [-10.06, -10.47, 44.84], [-8.52, -10.84, 44.79], [-5.74, -2.5, 43.94], [-4.2, -2.89, 43.87], [-0.31, -10.78, 43.68], [-4.17, -11.45, 43.65], [-6.76, -11.86, 43.45], [-1.28, -1.44, 43.38], [-7.82, -0.46, 43.05], [-2.39, -13.18, 42.94], [-3.63, -2.27, 42.44], [-3.69, -12.44, 42.4], [-10.42, -0.39, 41.97], [-8.87, -0.07, 41.92], [-5.01, -13.11, 41.84], [-8.77, -12.24, 41.73], [-5.97, -1.48, 41.45], [-0.56, -11.84, 41.45], [-3.17, -11.45, 41.17], [-6.92, -10.58, 41.07], [-3.07, -2.89, 40.99], [-1.52, -2.57, 40.93], [-8.25, -11.25, 40.51], [-8.31, -0.68, 40.47], [-9.54, -10.5, 39.97], [-4.12, -2.5, 39.86], [-10.66, -1.52, 39.53], [-5.18, -11.82, 39.46], [-7.77, -12.23, 39.25], [-0.82, -12.91, 39.22], [-7.73, -0.06, 39.03], [-6.2, -0.46, 38.97], [-3.42, -12.83, 38.15], [-1.89, -13.22, 38.09], [-8.8, -0.38, 37.9], [-1.85, -1.05, 37.86], [-4.45, -1.46, 37.66], [-9.78, -11.77, 37.59], [-5.51, -10.79, 37.26], [-0.08, -2.78, 37.15], [-1.31, -12.6, 36.65], [-1.37, -2.04, 36.61], [-8.11, -10.72, 36.19], [-6.56, -10.4, 36.13], [-2.7, -2.71, 36.05], [-6.46, -1.84, 35.95], [-3.66, -11.81, 35.67], [-9.06, -1.44, 35.66], [-0.85, -1.05, 35.39], [-4.61, -0.18, 35.28], [-0.76, -13.22, 35.2], [-10.02, -12.9, 35.14], [-5.94, -0.85, 34.72], [-6.0, -11.02, 34.68], [-7.23, -0.1, 34.18], [-1.8, -12.83, 34.07], [-8.35, -11.85, 33.75], [-2.86, -1.42, 33.67], [-5.46, -1.83, 33.47], [-9.32, -2.51, 33.43], [-5.42, -10.39, 33.24], [-3.89, -10.79, 33.19], [-1.12, -2.46, 32.36], [-10.4, -2.83, 32.3], [-6.51, -10.71, 32.13], [-10.35, -11.39, 32.06], [-2.15, -11.81, 31.88], [-7.47, -1.38, 31.8], [-3.32, -0.41, 31.54], [-8.59, -13.15, 31.41], [-9.81, -2.23, 30.86], [-9.86, -12.4, 30.83], [-5.89, -0.29, 30.29], [-4.31, -0.03, 30.36], [-0.39, -13.03, 30.24], [-4.18, -12.18, 30.25], [-1.36, -1.43, 29.79], [-6.72, -11.7, 29.98], [-9.24, -11.46, 29.6], [-2.35, -10.52, 29.5], [-9.28, -2.86, 29.41], [-7.73, -2.51, 29.36], [-3.7, -11.2, 28.99], [-3.66, -0.64, 28.98], [-5.03, -10.46, 28.56], [-10.34, -2.53, 28.3], [-6.16, -1.54, 27.82], [-0.74, -11.8, 28.01], [-3.24, -12.16, 27.75], [-3.2, -13.81, 27.5], [-1.63, -0.3, 27.44], [-4.41, -0.37, 26.54]], "largest_force_eV_per_A": 0.065}, "notes_on_the_results": {"warnings": ["SrSiO₃'s bare levels, and so the dipole, are those of its partly filled plane, and may be far from a real surface's. So may the line-up, where the crystals hardly bond."]}, "run_times": ["structure search with the learned potential PET-MAD and D3 (384 atoms): 2,062 s on 16 vCPUs (AMD EPYC).", "r²SCAN+rVV10 potentials and edges of a bulk crystal in our DFT code, 2 runs (12 to 30 atoms): 13 to 16 s each on 16 vCPUs (AMD EPYC).", "HSE06 band edges of a bulk crystal in our DFT code (12 atoms): 20 s on 16 vCPUs (AMD EPYC).", "HSE06 band edges of a bulk crystal in our DFT code (30 atoms): 9 s on 60 vCPUs (AMD EPYC).", "r²SCAN+rVV10 relaxation of a slab in our DFT code (384 atoms): 1,368 s on 60 vCPUs (Intel Xeon).", "r²SCAN+rVV10 single point of a slab in our DFT code (384 atoms): 283 s on 60 vCPUs (AMD EPYC).", "r²SCAN+rVV10 relaxation of a slab in our DFT code, 2 runs (144 to 240 atoms): 257 to 277 s each on 16 vCPUs (AMD EPYC, Intel Xeon).", "r²SCAN+rVV10 single point of a slab in our DFT code, 2 runs (144 to 240 atoms): 110 to 274 s each on 16 vCPUs (AMD EPYC)."]}